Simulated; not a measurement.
{"film": "amorphous Ga–Zn oxide (Ga:Zn = 5:1)", "defect": "one F in place of an O", "series": "F atoms in place of O in amorphous Ga–Zn oxide (Ga:Zn = 5:1), from site to site", "method": "Plane-wave PAW DFT in our DFT code, at the one k-point (¼, ¼, ¼) and at the film's own fixed lattice. r²SCAN found the structures, with the middle of a smooth cutoff at 330 eV in the searches and then at 540 eV. HSE06, DD-PBE0 and HISS are single points at those structures, at 510 eV. DD-PBE0 has 1/ε∞ = 0.309 of exact exchange, by the film's calculated ε∞, and HISS is a double range-separated hybrid. An even number of electrons was relaxed without spin, and then tested for a lower magnetic state in r²SCAN, but not in the hybrids. \"HSE06, relaxed\" is no single point, but has each structure converged again in HSE06. At each charge DFT relaxed starting structures about the site. Where a first round of those gave a form of the wanted sort, with an even number of electrons, a learned potential proposed more. The lowest form of that sort was taken, which needn't be the lowest in the cell. Where hops were searched, it then settled, step by step, into any lower minimum that it reaches with its charge kept, either over less than 0.2 eV or, if that minimum is no hop away, by a way no higher than its lowest hop. The film wasn't annealed about it. At +1 it's the ion F⁻ at the chosen O's site, or within 2.5 Å of it. At −1, r²SCAN searched for a form that traps two further electrons on metals, of which one lies within 4.2 Å of that site or of the ion. Where there is none, or the level (+1/−1) lies over the conduction edge, it's a shallow donor as far as this search shows, and any such trap is at most metastable. Its starts had the ion at or beside its site, so that form and level are for an ion that has had no time to diffuse away. Parting into a neutral vacancy and a distant ion is often lower, and is estimated apart, where both were calculated. That adds the vacancy's formation energy to that of the added ion that is its cell's lowest in r²SCAN, with no interaction or barrier. Charge 0 wasn't searched, since all three traps of one electron that we tested gave it to the band in a larger cell. A hop moves the defect by over 1.5 Å, or changes which anions are bonded to each other. It keeps its charge all the way, and in r²SCAN has a barrier back of at least 0.15 eV. Ways on which the charge leaves for a band weren't aimed at, and don't count. A move of under 2.5 Å counts only if the ion both loses a metal and gains one. Changing places with an O was hardly searched. A hop may only cross the void that it's in, and leaving that can take several times as much, so the lowest doesn't show how mobile it is. Its hops were aimed at places between the film's atoms. Most leave its own site vacant, though an O may move in. Those by way of a second vacancy, which may be far lower, weren't searched. A hop's barrier is r²SCAN's highest saddle over the start, with no zero-point energy or correction for images. Where it has several, those within 0.1 eV of that one were tested too, and some lower ones, as where its prefactor is large. Its rate adds the waiting time over any of them that lengthens the wait by a quarter or more in some method. An untested one may still be the slowest. A rate is along that one way, and counts no time in any minimum but the start. A hop's end may fall further. A single hop may be undone, so these aren't the activation energies of diffusion. Climbing-image nudged elastic bands (NEBs) ran towards the likeliest neighbouring minima. A saddle was sought at each hump, and any that converged was relaxed down both sides, until saddles, or NEBs with no hump, joined the two ends, or a few rounds had run. The lowest hops found are given, with each sort of end in turn. Rates are from harmonic transition-state theory with quantum modes and no thermal expansion, times Skodje and Truhlar's tunnelling factor for a parabolic barrier. A prefactor is one saddle's rate divided by exp(−barrier/kT), so it includes the zero-point energy, which the barrier leaves out. Every method's rate has r²SCAN's prefactor, in which any other mode within 15 cm⁻¹ of zero counts as 15. The modes are the whole cell's, at the lower cutoff. Structures and charges are r²SCAN's. A way that was still unjoined after a few rounds of NEBs was dropped, unless those put it under every joined hop, in which case more were run. In, Ga and Zn count as bonded to O, F or N within 2.65, 2.35 and 2.5 Å, and to Cl within 0.35 more. Two anions are bonded within 2.1 Å, or 2.3 with Cl. A metal's count of O leaves out an added O₂. Its bond to O is broken or made if it passes that length by 0.15 Å on both sides.", "film's_making": "The film is modelled by 8 cubic, periodic and stoichiometric cells of 174 atoms, with no surface and no hydrogen of their own. A learned potential cooled each from a melt, at 10 K/ps from 1,900 to 700 K, at no pressure. r²SCAN relaxed the cells to zero pressure, though a cube keeps a shear stress of about 1 GPa, and aged them: it put a vacancy (neutral, and +2) or a proton at each O, or a hydride beside each metal atom, relaxed, undid that and relaxed again, and kept any form that was over 0.04 eV lower with no O–O or metal–metal bond. A wider search can still find lower ones. A sputtered or ALD film isn't made so, and its structure may differ.", "known_errors": "At 14 sites of seven such defects in two compositions, r²SCAN's search was repeated with about twice the starts and paths. Two, of F and Cl in an O's place, found lower starts and hadn't ended. Of the others' 14 lowest barriers, eight stayed within 0.05 eV, and six fell, by 3 to 23%, so a lower hop is often missed. Converged again in cells four times as large, in r²SCAN at the lower cutoff, 13 barriers moved by 0.06 eV (root mean square; 4% of their mean), and one of them by about 20%. Another, which moves 26 atoms, didn't converge there. At the same structures, 94 r²SCAN barriers, none of them O₂'s, differed in VASP by 0.05 eV (root mean square; 4% of their mean), and the oxide ion's by 9%. Against the RPA at the same structures, 131 barriers of F, Cl, N₂ and the oxide ion differed by 8% in r²SCAN, 4% in HSE06, 5% in DD-PBE0 and 14% in HISS (root mean squares, over their mean of 1.3 eV). These defects' prefactors weren't tested, and nor was the harmonic approximation.", "lab_check": "We know of no measured barrier or rate that is surely this defect's, so these values are unchecked.", "cell": {"atoms": "Ga60 Zn12 O102", "side_Å": 12.83, "film's_density_g/cm³": 5.2}, "site": "cell 5, site 133 (Ga2Zn), an O that was chosen at random, apart from its cell's others", "charges": [{"charge": "+1", "start": {"it_is": "a fluoride ion", "its_anions": [{"atom": "F", "its_metals_(and_how_many_O_each_has)": "Ga at 1.93 Å (4 O), Ga at 2.12 Å (4 O), Zn at 2.18 Å (4 O)", "Bader_charge_e": -0.8}]}, "search": "18 relaxations at neighbouring places, 15 NEBs and 16 saddles, some of which may be the same", "hops": [{"hop": "F moves to another place", "its_move_Å": 4.46, "its_metals": {"kept": "none", "lost": "Ga2Zn", "gained": "GaZn"}, "from_its_site_at_the_start_and_the_end_Å": [0.3, 4.6], "an_O_ends_within_1_Å_of_where_it_was": false, "saddles_on_the_way": 3, "film's_change": {"furthest_move": "F by 4.46 Å", "move_over_0.5_Å": "1 F, 2 Ga and 3 O", "bonds_broken": "2 Ga–O and 1 Zn–O", "bonds_made": "3 Ga–O"}, "saddle": {"its_unstable_mode_moves_most": "F", "its_anions": [{"atom": "F", "its_metals_(and_how_many_O_each_has)": "Ga at 1.89 Å (4 O)", "Bader_charge_e": -0.79}], "atoms_within_3.5_Å_of_the_moving_F_xyz": "F 0.00 0.00 0.00; Ga 1.31 1.37 -0.07; O 0.06 1.60 -1.83; Ga -1.00 0.10 -2.30; O 2.59 0.06 0.17; O -2.34 -0.79 0.94; Ga -1.23 -0.68 2.37; Zn -2.76 1.01 0.29; O 1.03 2.29 1.58; O 0.28 -1.67 2.45; O -1.54 2.60 0.44; Zn 2.48 -1.01 -1.53; O -2.70 0.53 -1.68; Zn -2.05 -2.53 0.11; O -0.99 -1.74 -2.71; Ga -0.99 3.09 -1.31", "imaginary_wavenumber_cm⁻¹": 102}, "end": {"it_is": "a fluoride ion", "its_anions": [{"atom": "F", "its_metals_(and_how_many_O_each_has)": "Ga at 1.87 Å (4 O), Zn at 2.12 Å (4 O)", "Bader_charge_e": -0.78}]}, "end_over_the_start_eV": {"r²SCAN": 0.94, "HSE06": 0.97, "DD-PBE0": 0.98, "HISS": 1.01, "HSE06, relaxed": 0.97}, "barrier_eV": {"r²SCAN": 1.58, "HSE06": 1.6, "DD-PBE0": 1.62, "HISS": 1.66, "HSE06, relaxed": 1.6}, "barrier's_range_across_methods": {"eV": 0.08, "percent_of_their_mean": 5}, "zero-point_change_eV": 0.0, "rates": {"100 °C": {"prefactor_THz": 1.6, "log10_of_the_rate_per_second": {"r²SCAN": -9.1, "HSE06": -9.4, "DD-PBE0": -9.6, "HISS": -10.2, "HSE06, relaxed": -9.4}, "range_in_decades": 1.1}, "250 °C": {"prefactor_THz": 1.6, "log10_of_the_rate_per_second": {"r²SCAN": -3.0, "HSE06": -3.2, "DD-PBE0": -3.3, "HISS": -3.8, "HSE06, relaxed": -3.2}, "range_in_decades": 0.8}, "400 °C": {"prefactor_THz": 1.6, "log10_of_the_rate_per_second": {"r²SCAN": 0.4, "HSE06": 0.2, "DD-PBE0": 0.1, "HISS": -0.2, "HSE06, relaxed": 0.2}, "range_in_decades": 0.6}}}], "barriers_of_the_other_hops_that_were_found,_in_r²SCAN_at_the_lower_cutoff_eV": [2.02, 2.16]}], "note_on_the_runs": "A run of rough relaxations has up to four, with the time of all and the steps of the longest.", "run_times": ["rough r²SCAN relaxations of a search, in our DFT code, 5 runs (174 atoms): 466 to 1,256 s each on 4 vCPUs (AMD EPYC, Intel Xeon).", "rough r²SCAN bands, with their saddles and descents, in our DFT code, 15 runs (174 atoms): 186 to 3,264 s each on 4 vCPUs (AMD EPYC, AMD EPYC 9755, Intel Xeon).", "r²SCAN saddle search and single point, in our DFT code (174 atoms): 374 s on 8 vCPUs (AMD EPYC 9755).", "single points in HSE06, DD-PBE0, HISS, with the search for lower states, in our DFT code, 2 runs (174 atoms): 39 to 41 s each on one H100.", "HSE06 saddle search and single point, in our DFT code (174 atoms): 30 s on one H100.", "r²SCAN relaxation and single point, in our DFT code (174 atoms): 268 s on 8 vCPUs (AMD EPYC 9755).", "HSE06 relaxation and single point, in our DFT code (174 atoms): 21 s on one H100.", "the whole cell's rough r²SCAN force constants, by finite differences, in our DFT code, 2 runs (174 atoms): 208 to 240 s each on one H100."]}